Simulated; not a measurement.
{"material": "Pbcn BiVO₄(010) on Pmc2₁ AlInN₂(010) [wurtzite (10-10)]", "family": "junctions of semiconductors and insulators", "design": {"substrate": "AlInN2", "film": "BiVO4 Pbcn", "fit": 1}, "method": "One abrupt interface between two stoichiometric slabs in vacuum, at 0 K, with the film strained to the substrate. Indices are on the axes of each space group's standard setting. Each crystal was relaxed beforehand in r²SCAN+rVV10 in VASP. The learned potential PET-MAD ranked its faces and endings, and with D3 chose the arrangement, and but for magnetic metals and some other magnets set the film's thinning and inner displacements and each slab's far face, which DFT holds as they are. r²SCAN+rVV10 in our DFT code (PAW, 480 eV, dipole correction) relaxed up to 6 Å on each side of the interface, and the same atoms of each slab alone, for up to three pairs of endings. The values are those of the pair with the highest work of separation less the cost of its two cuts, which is the potential's less what the bare slabs gain in DFT. Band edges are those of the unstrained bulk crystals in HSE06, plus any spin–orbit shift, lined up by the atoms' potentials in each slab's middle, and followed to the interface along any field there. The spin–orbit shifts of BiVO₄ are HSE06's own, on that build. They're how far the whole zone's edges move, against the mean potential, when the coupling is turned on. The spin–orbit shifts of AlInN₂ are from r²SCAN in VASP.", "check_against_measurements": {"summary": "The valence offsets were compared with published measurements on 103 pairs, whatever face was measured, and the conduction offsets on 40, many of them derived from measured gaps. They were 0.91 and 0.93 eV off (root mean square). Half of the valence offsets were within 0.38 eV, but 19 missed by over 1 eV, and the worst by 3.9 eV. Sorted afterwards, those with a face that is said to be made neutral by a partly filled plane, or with a warning of a field, did no better than predicting no change, and those with a gap of over 6 eV were about 1.2 eV off. The work and the dipole are unchecked. About a fifth of the library was added after this comparison: most of its magnets, ordered alloys and semimetals, every crystal of over 24 atoms, and those with Pr, Nd or a noble gas.", "properties": {"valence offset": {"bar": "missed, with a mean error in a change of 0.92 eV, against a bar of 0.35 and 1.76 for predicting no change", "least_change_taken_as_resolved": "0.95 eV"}, "conduction offset": {"bar": "missed, with a mean error in a change of 0.70 eV, against a bar of 0.35 and 1.42 for predicting no change", "least_change_taken_as_resolved": "0.95 eV"}}}, "warnings": ["Under this face, AlInN₂'s ordered cell has planes with unlike shares of In and Al, where a random alloy's are alike. So its bare levels and the values belong to this ordering and ending, and needn't be the alloy's.", "AlInN₂ is a small ordered cell, which stands for a crystal whose mixed atoms are usually disordered. Its gap and band edges may differ from a random one's by a few tenths of an eV.", "Nothing tests how far the two crystals would react in time, or whether this interface could be grown. Other faces, endings or oxygen contents can give very different values."], "caution": "Some of these results are doubtful; see the notes after them.", "substrate": {"formula": "AlInN2", "space_group": "Pmc2_1", "lattice_lengths_A": [3.288, 5.762, 5.368], "face": "(010)", "cells_in_the_ending": 1, "outer_planes_before_relaxing": "InN, AlN at 1.0 Å, AlN at 2.7 Å", "on_the_relaxed_bare_face": "each element's outermost atom lies at a depth of 0.0 Å for N, 0.1 Å for In and 0.8 Å for Al", "hse06_gap_eV": 2.51, "r2scan_rvv10_gap_without_spin_orbit_coupling_eV": 1.75, "spin_orbit_coupling_included": true, "bare_ionisation_energy_eV": 6.04, "bare_electron_affinity_eV": 3.53}, "film": {"formula": "BiVO4", "space_group": "Pbcn", "lattice_lengths_A": [5.014, 11.925, 5.257], "face": "(010)", "cells_in_the_ending": 1, "outer_planes_before_relaxing": "O₂, BiV at 1.0 Å, O₂ at 1.9 Å, O₂ at 2.7 Å", "on_the_relaxed_bare_face": "each element's outermost atom lies at a depth of 0.0 Å for O, 0.9 Å for V and 1.0 Å for Bi", "note": "The lattice lengths are the unstrained crystal's, and the bare levels the strained film's.", "hse06_gap_eV": 3.38, "r2scan_rvv10_gap_without_spin_orbit_coupling_eV": 2.7, "spin_orbit_coupling_included": true, "bare_ionisation_energy_eV": 8.12, "bare_electron_affinity_eV": 4.74}, "fit": "2 cells of BiVO₄(010) on 3 of AlInN₂(010), with [001] along [001], in 53.0 Å² and 192 atoms; the film is strained by +2.1% and −1.6% in the plane and +0.4% along its normal", "values": {"valence_offset_eV": -1.48, "conduction_offset_eV": -0.62, "work_of_separation_J_per_m2": 1.15, "shortest_distance_across_A": 2.16, "interface_dipole_eV": 0.59, "alignment": "staggered (type II), with the lower conduction edge in BiVO₄ and the higher valence edge in AlInN₂"}, "standard_errors": {}, "definitions": {"valence_offset_eV": "The film's valence edge less the substrate's.", "conduction_offset_eV": "The film's conduction edge less the substrate's.", "work_of_separation_J_per_m2": "The energy to part the interface into two relaxed slabs, with the film still strained.", "shortest_distance_across_A": "The shortest distance between an atom of the substrate and one of the film.", "interface_dipole_eV": "How far joining raises the film's levels against the substrate's, from where a common vacuum level puts them."}, "search": ["the learned potential PET-MAD, with D3's dispersion, relaxed 32 placings, and has a work of separation of 1.11 J/m² for this one", "AlInN₂ ends, before relaxing and in one cell of its face, in InN, AlN at 1.0 Å, AlN at 2.7 Å", "BiVO₄ ends, before relaxing and in one cell of its face, in O₂, BiV at 1.0 Å, O₂ at 1.9 Å, O₂ at 2.7 Å", "AlInN₂'s indices are on its ordered cell's axes, and its (010) is the (10-10) face of its parent wurtzite"], "other_endings": [], "bonding": "shortest distance across 2.16 Å (O–In, the film's atom first); contacts within 1.17 times their covalent radii and 0.7 Å of both atoms' shortest: O–In 5.7 per nm² at 2.16–2.28 Å, Bi–N 1.9 per nm² at 2.29 Å", "structure": {"cell_A": [[0.0, 5.368, 0.0], [-9.864, 0.0, 0.0], [0.0, 0.0, 60.48]], "symbols": "In N Al N N Al N In In N Al N N Al N In In N Al N N Al N In In N Al N N Al N In In N Al N N Al N In In N Al N N Al N In In N Al N N Al N In In N Al N N Al N In In N Al N N Al N In In N Al N N Al N In In N Al N N Al N In In N Al N N Al N In O O Bi V O O O O V Bi O O O O Bi V O O O O V Bi O O O O Bi V O O O O V Bi O O O O Bi V O O O O V Bi O O O O Bi V O O O O V Bi O O O O Bi V O O O O V Bi O O O O Bi V O O O O V Bi O O O O Bi V O O O O V Bi O O", "substrate_atoms": 96, "positions_from_the_learned_potential_A": [[-6.58, 5.17, 7.82], [-6.58, 3.13, 7.66], [-4.93, 2.66, 8.45], [-4.93, 0.78, 8.69], [-4.93, 3.48, 10.21], [-4.93, 5.35, 10.43], [-6.58, 0.51, 11.24], [-6.58, 2.69, 11.31], [-6.58, 5.36, 13.34], [-6.58, 3.18, 13.42], [-4.93, 2.67, 14.28], [-4.93, 0.8, 14.43], [-4.93, 3.48, 15.98], [-4.93, 5.36, 16.13], [-6.58, 0.5, 16.99], [-6.58, 2.68, 17.07], [-6.58, 5.36, 19.1], [-6.58, 3.18, 19.18], [-4.93, 2.67, 20.04], [-4.93, 0.8, 20.19], [-4.93, 3.48, 21.74], [-4.93, 5.36, 21.89], [-6.58, 0.5, 22.75], [-6.58, 2.68, 22.83], [-6.56, 0.02, 24.87], [-6.56, 3.2, 24.92], [-4.92, 2.7, 25.78], [-4.91, 0.82, 25.95], [-4.92, 3.55, 27.48], [-4.97, 0.05, 27.69], [-6.61, 0.55, 28.41], [-6.57, 2.63, 28.45], [-3.29, 5.17, 7.82], [-3.29, 3.13, 7.66], [-1.64, 2.66, 8.45], [-1.65, 0.78, 8.69], [-1.65, 3.48, 10.21], [-1.64, 5.35, 10.43], [-3.29, 0.51, 11.24], [-3.29, 2.69, 11.31], [-3.29, 5.36, 13.34], [-3.29, 3.18, 13.42], [-1.64, 2.67, 14.28], [-1.64, 0.8, 14.43], [-1.64, 3.48, 15.98], [-1.64, 5.36, 16.13], [-3.29, 0.5, 16.99], [-3.29, 2.68, 17.07], [-3.29, 5.36, 19.1], [-3.29, 3.18, 19.18], [-1.64, 2.67, 20.04], [-1.64, 0.8, 20.19], [-1.64, 3.48, 21.74], [-1.64, 5.36, 21.89], [-3.29, 0.5, 22.75], [-3.29, 2.68, 22.83], [-3.28, 0.01, 24.87], [-3.28, 3.2, 24.92], [-1.66, 2.67, 25.77], [-1.66, 0.79, 26.01], [-1.65, 3.48, 27.47], [-1.62, 5.34, 27.76], [-3.31, 0.56, 28.64], [-3.3, 2.69, 28.51], [-0.0, 5.17, 7.82], [-0.0, 3.13, 7.66], [-8.22, 2.66, 8.45], [-8.22, 0.78, 8.69], [-8.22, 3.48, 10.21], [-8.22, 5.35, 10.43], [-0.0, 0.51, 11.24], [-0.0, 2.69, 11.31], [0.0, 5.36, 13.34], [0.0, 3.18, 13.42], [-8.22, 2.67, 14.28], [-8.22, 0.8, 14.43], [-8.22, 3.48, 15.98], [-8.22, 5.36, 16.13], [0.0, 0.5, 16.99], [0.0, 2.68, 17.07], [0.0, 5.36, 19.1], [0.0, 3.18, 19.18], [-8.22, 2.67, 20.04], [-8.22, 0.8, 20.19], [-8.22, 3.48, 21.74], [-8.22, 5.36, 21.89], [0.0, 0.5, 22.75], [0.0, 2.68, 22.83], [-0.03, 5.36, 24.87], [-0.01, 3.18, 24.92], [-8.21, 2.66, 25.74], [-8.24, 0.79, 25.9], [-8.23, 3.46, 27.44], [-8.21, 5.34, 27.64], [-9.81, 0.4, 28.52], [-9.86, 2.52, 28.36], [-9.53, 4.44, 52.82], [-8.0, 1.32, 52.81], [-6.3, 2.87, 51.82], [-8.76, 0.19, 51.87], [-0.16, 1.09, 50.94], [-7.5, 4.65, 50.95], [-7.47, 2.01, 50.08], [-0.19, 3.74, 50.09], [-8.76, 2.87, 49.23], [-6.3, 0.18, 49.16], [-8.06, 3.99, 48.21], [-9.47, 1.76, 48.2], [-6.99, 1.32, 46.86], [-0.67, 4.43, 46.87], [-8.76, 2.87, 45.94], [-6.3, 0.19, 45.83], [-7.55, 4.68, 44.95], [-0.11, 1.07, 44.95], [-0.11, 3.75, 44.14], [-7.56, 2.0, 44.14], [-6.3, 2.88, 43.27], [-8.76, 0.2, 43.14], [-0.67, 1.75, 42.23], [-6.98, 4.01, 42.22], [-9.46, 4.43, 40.88], [-8.07, 1.32, 40.88], [-6.3, 2.88, 39.96], [-8.76, 0.19, 39.84], [-0.16, 1.07, 38.96], [-7.51, 4.68, 38.96], [-7.51, 2.0, 38.16], [-0.16, 3.75, 38.16], [-8.77, 2.87, 37.28], [-6.3, 0.18, 37.16], [-8.07, 4.01, 36.24], [-9.45, 1.75, 36.24], [-7.05, 1.28, 34.89], [-0.59, 4.45, 34.9], [-8.73, 2.88, 34.06], [-6.29, 0.19, 33.85], [-7.6, 4.69, 33.01], [-0.08, 1.17, 33.01], [-0.22, 4.05, 32.26], [-7.48, 1.92, 32.18], [-6.23, 2.92, 31.46], [-8.8, 0.27, 31.18], [-0.35, 2.22, 30.49], [-7.1, 3.84, 30.34], [-4.59, 4.44, 52.82], [-3.07, 1.32, 52.81], [-1.37, 2.87, 51.82], [-3.83, 0.19, 51.87], [-5.09, 1.09, 50.94], [-2.57, 4.65, 50.95], [-2.54, 2.01, 50.08], [-5.12, 3.74, 50.09], [-3.83, 2.87, 49.23], [-1.36, 0.18, 49.16], [-3.12, 3.99, 48.21], [-4.54, 1.76, 48.2], [-2.06, 1.32, 46.86], [-5.61, 4.43, 46.87], [-3.83, 2.87, 45.94], [-1.36, 0.19, 45.83], [-2.62, 4.68, 44.95], [-5.04, 1.07, 44.95], [-5.04, 3.75, 44.14], [-2.62, 2.0, 44.14], [-1.36, 2.88, 43.27], [-3.83, 0.2, 43.14], [-5.6, 1.75, 42.23], [-2.05, 4.01, 42.22], [-4.52, 4.43, 40.88], [-3.14, 1.32, 40.88], [-1.37, 2.88, 39.96], [-3.83, 0.19, 39.84], [-5.09, 1.07, 38.96], [-2.57, 4.68, 38.96], [-2.58, 2.0, 38.16], [-5.09, 3.75, 38.16], [-3.83, 2.87, 37.28], [-1.37, 0.18, 37.16], [-3.14, 4.01, 36.24], [-4.52, 1.75, 36.24], [-2.13, 1.18, 34.79], [-5.56, 4.48, 34.94], [-3.88, 2.89, 34.07], [-1.32, 0.11, 33.78], [-2.57, 4.5, 32.94], [-5.06, 1.17, 33.05], [-5.18, 3.92, 32.4], [-2.57, 1.82, 32.08], [-1.47, 3.04, 31.46], [-3.84, 0.3, 30.99], [-5.12, 2.13, 30.4], [-2.42, 3.82, 30.28]], "relaxed_positions_A": [[-6.58, 5.17, 7.82], [-6.58, 3.13, 7.66], [-4.93, 2.66, 8.45], [-4.93, 0.78, 8.69], [-4.93, 3.48, 10.21], [-4.93, 5.35, 10.43], [-6.58, 0.51, 11.24], [-6.58, 2.69, 11.31], [-6.58, 5.36, 13.34], [-6.58, 3.18, 13.42], [-4.93, 2.67, 14.28], [-4.93, 0.8, 14.43], [-4.93, 3.48, 15.98], [-4.93, 5.36, 16.13], [-6.58, 0.5, 16.99], [-6.58, 2.68, 17.07], [-6.58, 5.36, 19.1], [-6.58, 3.18, 19.18], [-4.93, 2.67, 20.04], [-4.93, 0.8, 20.19], [-4.93, 3.48, 21.74], [-4.93, 5.36, 21.89], [-6.58, 0.5, 22.75], [-6.58, 2.68, 22.83], [-6.58, 0.02, 24.87], [-6.58, 3.2, 24.93], [-4.93, 2.7, 25.78], [-4.92, 0.83, 25.95], [-4.93, 3.54, 27.49], [-5.0, 0.05, 27.68], [-6.61, 0.55, 28.47], [-6.59, 2.64, 28.46], [-3.29, 5.17, 7.82], [-3.29, 3.13, 7.66], [-1.64, 2.66, 8.45], [-1.65, 0.78, 8.69], [-1.65, 3.48, 10.21], [-1.64, 5.35, 10.43], [-3.29, 0.51, 11.24], [-3.29, 2.69, 11.31], [-3.29, 5.36, 13.34], [-3.29, 3.18, 13.42], [-1.64, 2.67, 14.28], [-1.64, 0.8, 14.43], [-1.64, 3.48, 15.98], [-1.64, 5.36, 16.13], [-3.29, 0.5, 16.99], [-3.29, 2.68, 17.07], [-3.29, 5.36, 19.1], [-3.29, 3.18, 19.18], [-1.64, 2.67, 20.04], [-1.64, 0.8, 20.19], [-1.64, 3.48, 21.74], [-1.64, 5.36, 21.89], [-3.29, 0.5, 22.75], [-3.29, 2.68, 22.83], [-3.28, 0.01, 24.87], [-3.29, 3.2, 24.93], [-1.66, 2.67, 25.78], [-1.66, 0.8, 26.02], [-1.65, 3.47, 27.48], [-1.62, 5.34, 27.76], [-3.31, 0.55, 28.63], [-3.31, 2.69, 28.51], [-0.0, 5.17, 7.82], [-0.0, 3.13, 7.66], [-8.22, 2.66, 8.45], [-8.22, 0.78, 8.69], [-8.22, 3.48, 10.21], [-8.22, 5.35, 10.43], [-0.0, 0.51, 11.24], [-0.0, 2.69, 11.31], [0.0, 5.36, 13.34], [0.0, 3.18, 13.42], [-8.22, 2.67, 14.28], [-8.22, 0.8, 14.43], [-8.22, 3.48, 15.98], [-8.22, 5.36, 16.13], [0.0, 0.5, 16.99], [0.0, 2.68, 17.07], [0.0, 5.36, 19.1], [0.0, 3.18, 19.18], [-8.22, 2.67, 20.04], [-8.22, 0.8, 20.19], [-8.22, 3.48, 21.74], [-8.22, 5.36, 21.89], [0.0, 0.5, 22.75], [0.0, 2.68, 22.83], [-0.03, 5.37, 24.88], [-0.02, 3.18, 24.93], [-8.23, 2.67, 25.76], [-8.24, 0.8, 25.93], [-8.24, 3.48, 27.46], [-8.22, 5.35, 27.67], [-9.83, 0.41, 28.55], [-9.87, 2.53, 28.41], [-9.49, 4.38, 52.84], [-7.96, 1.26, 52.83], [-6.26, 2.8, 51.84], [-8.72, 0.13, 51.89], [-0.12, 1.02, 50.96], [-7.46, 4.59, 50.97], [-7.43, 1.94, 50.1], [-0.15, 3.67, 50.11], [-8.72, 2.81, 49.25], [-6.26, 0.12, 49.18], [-8.02, 3.92, 48.23], [-9.43, 1.69, 48.22], [-6.95, 1.26, 46.89], [-0.63, 4.37, 46.89], [-8.72, 2.81, 45.97], [-6.26, 0.13, 45.85], [-7.51, 4.61, 44.97], [-0.07, 1.0, 44.97], [-0.07, 3.69, 44.16], [-7.52, 1.93, 44.16], [-6.26, 2.81, 43.29], [-8.72, 0.13, 43.17], [-0.63, 1.68, 42.25], [-6.94, 3.94, 42.24], [-9.42, 4.37, 40.9], [-8.03, 1.26, 40.9], [-6.26, 2.81, 39.98], [-8.72, 0.13, 39.86], [-0.12, 1.0, 38.98], [-7.47, 4.62, 38.98], [-7.47, 1.93, 38.18], [-0.12, 3.69, 38.18], [-8.73, 2.81, 37.3], [-6.26, 0.12, 37.18], [-8.03, 3.94, 36.26], [-9.41, 1.68, 36.26], [-6.95, 1.27, 34.94], [-0.54, 4.41, 34.96], [-8.73, 2.88, 34.01], [-6.25, 0.16, 33.89], [-7.6, 4.71, 33.09], [-0.08, 1.12, 33.02], [-0.17, 4.02, 32.35], [-7.47, 1.91, 32.2], [-6.16, 2.84, 31.48], [-8.81, 0.26, 31.23], [-0.21, 2.33, 30.55], [-7.0, 3.79, 30.38], [-4.56, 4.38, 52.84], [-3.03, 1.26, 52.83], [-1.33, 2.8, 51.84], [-3.79, 0.13, 51.89], [-5.05, 1.02, 50.96], [-2.53, 4.59, 50.97], [-2.5, 1.94, 50.1], [-5.08, 3.67, 50.11], [-3.79, 2.81, 49.25], [-1.32, 0.12, 49.18], [-3.09, 3.92, 48.23], [-4.5, 1.69, 48.22], [-2.02, 1.26, 46.89], [-5.57, 4.37, 46.89], [-3.79, 2.81, 45.97], [-1.33, 0.13, 45.85], [-2.58, 4.61, 44.97], [-5.0, 1.0, 44.97], [-5.0, 3.69, 44.16], [-2.58, 1.93, 44.16], [-1.32, 2.81, 43.29], [-3.79, 0.13, 43.17], [-5.57, 1.68, 42.25], [-2.01, 3.94, 42.24], [-4.48, 4.37, 40.9], [-3.1, 1.26, 40.9], [-1.33, 2.81, 39.98], [-3.79, 0.13, 39.86], [-5.05, 1.0, 38.98], [-2.54, 4.62, 38.98], [-2.54, 1.93, 38.18], [-5.05, 3.69, 38.18], [-3.79, 2.81, 37.3], [-1.33, 0.12, 37.18], [-3.1, 3.94, 36.26], [-4.48, 1.68, 36.26], [-2.19, 1.02, 34.68], [-5.51, 4.45, 35.0], [-3.92, 2.82, 34.11], [-1.28, -0.04, 33.76], [-2.49, 4.19, 32.94], [-5.05, 1.12, 33.01], [-5.22, 3.83, 32.51], [-2.48, 1.6, 31.9], [-1.49, 2.99, 31.5], [-3.88, 0.26, 30.83], [-4.98, 2.16, 30.39], [-2.39, 3.76, 30.29]], "largest_force_eV_per_A": 0.06}, "notes_on_the_results": {"warnings": ["The comparison with measurements had no search of the whole zone, and took every spin–orbit shift from r²SCAN, so it doesn't test how the edges of BiVO₄ are found here."]}, "run_times": ["structure search with the learned potential PET-MAD and D3 (192 atoms): 256 s on 16 vCPUs (Intel Xeon).", "r²SCAN+rVV10 potentials and edges of a bulk crystal in our DFT code, 2 runs (8 to 24 atoms): 5 to 9 s each on 16 vCPUs (AMD EPYC).", "HSE06 band edges of a bulk crystal in our DFT code (8 atoms): 9 s on 16 vCPUs (AMD EPYC).", "HSE06 band edges of a bulk crystal in our DFT code (24 atoms): 12 s on 60 vCPUs (AMD EPYC).", "r²SCAN+rVV10 relaxation of a slab in our DFT code, 3 runs (96 to 192 atoms): 89 to 1,579 s each on 16 vCPUs (AMD EPYC, Intel Xeon).", "r²SCAN+rVV10 single point of a slab in our DFT code, 3 runs (96 to 192 atoms): 40 to 189 s each on 16 vCPUs (Intel Xeon).", "HSE06 band edges of AlInN₂, at listed points and over the zone, in our DFT code (8 atoms): 13 s on 16 vCPUs (Intel Xeon).", "HSE06 band edges of BiVO₄, at listed points and over the zone, in our DFT code (24 atoms): 27 s on 16 vCPUs (AMD EPYC).", "HSE06 band edges of BiVO₄ over the zone, without and with spin–orbit coupling, each started from r²SCAN, in our DFT code (24 atoms): 334 s on 16 vCPUs (Intel Xeon)."]}